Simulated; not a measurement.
{"series": "Thermal ALD from Ru(chd)(CO)3 and O3 and then H2", "what_changes": "the film or its face", "about": "These values are gathered from the members' own records, and the series may have further members that aren't given here. A pair of members is compared in the methods that have both. The methods disagree on it if two put it in opposite orders, each by more than any stated margin, and it's otherwise too close to tell if one is within that margin. Signs are counted likewise. A percentage is null where the mean size is within the margin. Agreement between methods doesn't show that they're right.", "quantities": [{"quantity": "the lowest temperature at which the film grows, limited or not, in K", "methods_and_checks": ["Our own mean-field simulations of thermal ALD on one face of the film, every 25 °C from 50 to 650 °C, with rate constants from plane-wave DFT: rev-vdW-DF2's structures and vibrations, and each functional's single points. Doses are 10 Pa of the precursor for 2 s and 100 Pa of each co-reactant for 10 s. optB88-vdW is close kin to rev-vdW-DF2, and RPBE has no dispersion, which can give a molecule a false barrier to landing. The model has only the film's own surface and buries free carbon only where a quantity says so, so it can miss the decomposition that ends a real window. It assumes that by-products never return, so that an uphill cycle can run, that a dose of Si or B limits itself, and that just one layer of a compound film can react in a cycle, and mixes freely. It also assumes that H and a co-reactant's own species don't crowd the precursor's, though in DFT's layers they do. Many windows rest on that, so a note gives rev-vdW-DF2's value with shared crowding where it differs. Each cycle has its own list of steps, whose choice can change a carbon-bearing precursor's growth hundreds of times, and decide whether there is any. A full layer can jam, since a step's products need their whole size in it, which can give a false lack of growth. Growth can be very sensitive to those sizes: making one residue 7% smaller cut one cycle's a hundredfold, and giving fragments that differ only in H their own sizes, in place of one, moved some onsets by over 200 K, in several functionals alike. Growth counts as the film's where it's near its composition, the precursor doesn't go on depositing with its residues, and no one foreign solid stays favoured, with over one atom a nm² of its foreign elements on the face, through all the doses (in unlimited growth, the precursor's) of the last cycle, or of most of the last ones where they swing. One usually is after some dose, so a real film may be impure. Growth doesn't count as self-limited where a longer dose of the precursor, or of a co-reactant with Al or Zn, was found to raise the deposit steeply, to several layers. All four functionals put every checked deposition from a halide, a carbonyl or RuO4 too far uphill, by about half of its enthalpy's mean size, so a lack of growth, or etching, may be false even where they agree. This model missed our pass mark against published processes (70% of each outcome right, and temperatures within 50 K, better than guessing their median and 75% in order). So did an earlier version, whose cases guided its changes. It ran at its own doses, on flat faces, and is fitted to no case, but wasn't built blind to any. Growth counted, self-limited or not, at any temperature that the paper tried, unless one foreign solid stayed favoured. The figures are rev-vdW-DF2's. Its new cases are too few for a pass. Of 6 processes that grew the metal, it grew it in 3, but all of those are just old cases with one more dose. In 6 that grew an oxide or a nitride, it grew no metal, but nothing else either. For 7 precursors, its temperatures of decomposition were a mean 219 K from the published ones (42% of the absolute temperature; +162 K with its sign), or 120 K (23%; +40 K) if their carbon can become graphite, against 85 K for guessing their median. Many of the published ones are only upper bounds, and one is disputed. On the old cases, which are no test of the changes, it grew the metal in 19 of the 24 that did (RPBE in 4, and rev-vdW-DF2 in 2 if every adsorbate crowds every other), and wrongly in 3 of the 11 that didn't. It was off by 78 K (16%; +58 K) in 18 lowest reported temperatures of growth, against 47 K for guessing, and by 267 K (50%; +255 K) in 8 of decomposition, or 126 K (24%; +37 K) with graphite, against 86 K. Temperatures outside 50 to 650 °C count as those ends, and without graphite 9 of the 15 precursors didn't decompose below 650 °C. Most of the processes that grew the metal burn the ligands of Ru, Rh or Ir, and none confirms the model's growth from a chloride, or of a silicide or an aluminide. The model also missed our pass mark on published processes for Co, Cu, Ni, Pt, W and four nitrides, with no silicide or aluminide among them. They were listed beforehand, but the model was then changed after runs on closely related cycles, and a few weren't calculated. In rev-vdW-DF2 it grew the metal in 13 of 15 that did (7 if every adsorbate crowds every other, and 4 in RPBE), though two of those were only a Cu precursor's own decomposition. The count stayed at 13 until more of nitrogen's steps were added, which made it 14, but that came after these results had been seen, so the gain is no test. It grew the metal in just 2 of 12 more that had been set aside as poorer tests. It grew a conducting nitride in 2 of 10 that did, and only from 450 °C. Of 28 that gave an oxide, another nitride or nothing, it wrongly grew the conductor in 11 (4 with that crowding), and nothing in 14. With O₂ or O₃ as the only co-reactant, all 12 processes of Co, Cu, Ni and W really gave oxides, but it gave the metal in 7. It was off by a mean 122 K (23% of the absolute temperature; +89 K with its sign) in 11 lowest reported temperatures of growth, most of all on the nitrides, against 79 K for guessing their median. In 11 temperatures of decomposition, many only bounds and none on Cu or Ni, it was off by 264 K (51%; +264 K), or 135 K (26%; +84 K) with graphite, against 66 K. Those figures count as 650 °C the 2 that didn't grow below that, and the 7 that didn't decompose (1 with graphite)."], "members": [{"member": "Ru(0001)", "note": "With shared crowding, none. How much of it would form wasn't calculated. At 100 °C rev-vdW-DF2 favours solid C after Ru(chd)(CO)3, by 0.05 eV an atom; and RuO2 after O3, by 0.94 eV an atom; and RuO2 after H2, by 0.41 eV an atom. The model keeps such atoms on top, for another dose to remove, so a real film may be less pure, or that solid. The precursor's carbon has no sink in the model's main runs, so any that stays shuts the face, and limits the growth by assumption. A lack of deposition by the precursor alone, or a window's upper end, is therefore no sign that it's stable. In the other limit, if its carbon can also become graphite with no barrier, which may be too easy, the precursor alone first goes on depositing at 100 °C in rev-vdW-DF2. Only bare C atoms and chains become graphite, so any other fragments can jam the face, and delay that by over 100 K.", "rev-vdW-DF2": 348.0, "optB88-vdW": 348.0}, {"member": "Ru(10-11)", "note": "Perhaps lower in rev-vdW-DF2, optB88-vdW and RPBE. With shared crowding, none. At 75 °C rev-vdW-DF2 favours solid RuO2 after O3, by 0.89 eV an atom. The model keeps such atoms on top, for another dose to remove, so a real film may be less pure, or that solid. As the precursor lands, a ligand already lets go of much of its hold on the metal, so its binding includes that, and its first barriers aren't those of the whole molecule. Whether a search finds such a form is partly chance, and can make similar precursors' binding differ by over 2 eV. The precursor's carbon has no sink in the model's main runs, so any that stays shuts the face, and limits the growth by assumption. A lack of deposition by the precursor alone, or a window's upper end, is therefore no sign that it's stable. In the other limit, if its carbon can also become graphite with no barrier, which may be too easy, the precursor alone first goes on depositing at 75 °C in rev-vdW-DF2. Only bare C atoms and chains become graphite, so any other fragments can jam the face, and delay that by over 100 K. RuO3 leaves as fast as its vapour pressure in the model allows at 650 °C in r²SCAN+rVV10. That rate is an upper bound, and the pressure can be several powers of ten off, so any etching, onset or end of growth there is unsure. Near or below the simulated amounts of O*, DFT's layers rebuild the face or react, so their saturation is unsure, and a real face may go on reacting.", "r²SCAN+rVV10": 348.0}, {"member": "Ru(10-15)", "note": "None up to 923 K in optB88-vdW. Perhaps lower in rev-vdW-DF2, r²SCAN+rVV10 and RPBE. With shared crowding, none. How much of it would form wasn't calculated. At 50 °C rev-vdW-DF2 favours solid C after Ru(chd)(CO)3, by 0.33 eV an atom; and RuO2 after O3, by 0.89 eV an atom. The model keeps such atoms on top, for another dose to remove, so a real film may be less pure, or that solid. In the model all sites are alike, and each fragment and top has the best place that was found, so on this face every site can act as the step's edge, and the terraces have no paths of their own. As the precursor lands, a ligand already lets go of much of its hold on the metal, so its binding includes that, and its first barriers aren't those of the whole molecule. Whether a search finds such a form is partly chance, and can make similar precursors' binding differ by over 2 eV. The precursor's carbon has no sink in the model's main runs, so any that stays shuts the face, and limits the growth by assumption. A lack of deposition by the precursor alone, or a window's upper end, is therefore no sign that it's stable. In the other limit, if its carbon can also become graphite with no barrier, which may be too easy, the precursor alone first goes on depositing at 50 °C in rev-vdW-DF2. Only bare C atoms and chains become graphite, so any other fragments can jam the face, and delay that by over 100 K. RuO2 or RuO3 leaves as fast as its vapour pressure in the model allows at 550 to 650 °C in rev-vdW-DF2; 600 to 650 °C in r²SCAN+rVV10; 525 to 650 °C in optB88-vdW; 400 to 600 °C in RPBE. That rate is an upper bound, and the pressure can be several powers of ten off, so any etching, onset or end of growth there is unsure. Near or below the simulated amounts of O*, DFT's layers rebuild the face or react, so their saturation is unsure, and a real face may go on reacting."}]}, {"quantity": "the lowest temperature at which the precursor by itself goes on depositing its metal, or a carbide, nitride, oxide or phosphide of it, in K", "methods_and_checks": ["Our own mean-field simulations of thermal ALD on one face of the film, every 25 °C from 50 to 650 °C, with rate constants from plane-wave DFT: rev-vdW-DF2's structures and vibrations, and each functional's single points. Doses are 10 Pa of the precursor for 2 s and 100 Pa of each co-reactant for 10 s. optB88-vdW is close kin to rev-vdW-DF2, and RPBE has no dispersion, which can give a molecule a false barrier to landing. The model has only the film's own surface and buries free carbon only where a quantity says so, so it can miss the decomposition that ends a real window. It assumes that by-products never return, so that an uphill cycle can run, that a dose of Si or B limits itself, and that just one layer of a compound film can react in a cycle, and mixes freely. It also assumes that H and a co-reactant's own species don't crowd the precursor's, though in DFT's layers they do. Many windows rest on that, so a note gives rev-vdW-DF2's value with shared crowding where it differs. Each cycle has its own list of steps, whose choice can change a carbon-bearing precursor's growth hundreds of times, and decide whether there is any. A full layer can jam, since a step's products need their whole size in it, which can give a false lack of growth. Growth can be very sensitive to those sizes: making one residue 7% smaller cut one cycle's a hundredfold, and giving fragments that differ only in H their own sizes, in place of one, moved some onsets by over 200 K, in several functionals alike. Growth counts as the film's where it's near its composition, the precursor doesn't go on depositing with its residues, and no one foreign solid stays favoured, with over one atom a nm² of its foreign elements on the face, through all the doses (in unlimited growth, the precursor's) of the last cycle, or of most of the last ones where they swing. One usually is after some dose, so a real film may be impure. Growth doesn't count as self-limited where a longer dose of the precursor, or of a co-reactant with Al or Zn, was found to raise the deposit steeply, to several layers. All four functionals put every checked deposition from a halide, a carbonyl or RuO4 too far uphill, by about half of its enthalpy's mean size, so a lack of growth, or etching, may be false even where they agree. This model missed our pass mark against published processes (70% of each outcome right, and temperatures within 50 K, better than guessing their median and 75% in order). So did an earlier version, whose cases guided its changes. It ran at its own doses, on flat faces, and is fitted to no case, but wasn't built blind to any. Growth counted, self-limited or not, at any temperature that the paper tried, unless one foreign solid stayed favoured. The figures are rev-vdW-DF2's. Its new cases are too few for a pass. Of 6 processes that grew the metal, it grew it in 3, but all of those are just old cases with one more dose. In 6 that grew an oxide or a nitride, it grew no metal, but nothing else either. For 7 precursors, its temperatures of decomposition were a mean 219 K from the published ones (42% of the absolute temperature; +162 K with its sign), or 120 K (23%; +40 K) if their carbon can become graphite, against 85 K for guessing their median. Many of the published ones are only upper bounds, and one is disputed. On the old cases, which are no test of the changes, it grew the metal in 19 of the 24 that did (RPBE in 4, and rev-vdW-DF2 in 2 if every adsorbate crowds every other), and wrongly in 3 of the 11 that didn't. It was off by 78 K (16%; +58 K) in 18 lowest reported temperatures of growth, against 47 K for guessing, and by 267 K (50%; +255 K) in 8 of decomposition, or 126 K (24%; +37 K) with graphite, against 86 K. Temperatures outside 50 to 650 °C count as those ends, and without graphite 9 of the 15 precursors didn't decompose below 650 °C. Most of the processes that grew the metal burn the ligands of Ru, Rh or Ir, and none confirms the model's growth from a chloride, or of a silicide or an aluminide. The model also missed our pass mark on published processes for Co, Cu, Ni, Pt, W and four nitrides, with no silicide or aluminide among them. They were listed beforehand, but the model was then changed after runs on closely related cycles, and a few weren't calculated. In rev-vdW-DF2 it grew the metal in 13 of 15 that did (7 if every adsorbate crowds every other, and 4 in RPBE), though two of those were only a Cu precursor's own decomposition. The count stayed at 13 until more of nitrogen's steps were added, which made it 14, but that came after these results had been seen, so the gain is no test. It grew the metal in just 2 of 12 more that had been set aside as poorer tests. It grew a conducting nitride in 2 of 10 that did, and only from 450 °C. Of 28 that gave an oxide, another nitride or nothing, it wrongly grew the conductor in 11 (4 with that crowding), and nothing in 14. With O₂ or O₃ as the only co-reactant, all 12 processes of Co, Cu, Ni and W really gave oxides, but it gave the metal in 7. It was off by a mean 122 K (23% of the absolute temperature; +89 K with its sign) in 11 lowest reported temperatures of growth, most of all on the nitrides, against 79 K for guessing their median. In 11 temperatures of decomposition, many only bounds and none on Cu or Ni, it was off by 264 K (51%; +264 K), or 135 K (26%; +84 K) with graphite, against 66 K. Those figures count as 650 °C the 2 that didn't grow below that, and the 7 that didn't decompose (1 with graphite)."], "members": [{"member": "Ru(0001)", "note": "The precursor's carbon has no sink in the model's main runs, so any that stays shuts the face, and limits the growth by assumption. A lack of deposition by the precursor alone, or a window's upper end, is therefore no sign that it's stable. In the other limit, if its carbon can also become graphite with no barrier, which may be too easy, the precursor alone first goes on depositing at 100 °C in rev-vdW-DF2. Only bare C atoms and chains become graphite, so any other fragments can jam the face, and delay that by over 100 K.", "optB88-vdW": 348.0}, {"member": "Ru(10-11)", "note": "Perhaps lower in RPBE. As the precursor lands, a ligand already lets go of much of its hold on the metal, so its binding includes that, and its first barriers aren't those of the whole molecule. Whether a search finds such a form is partly chance, and can make similar precursors' binding differ by over 2 eV. The precursor's carbon has no sink in the model's main runs, so any that stays shuts the face, and limits the growth by assumption. A lack of deposition by the precursor alone, or a window's upper end, is therefore no sign that it's stable. In the other limit, if its carbon can also become graphite with no barrier, which may be too easy, the precursor alone first goes on depositing at 75 °C in rev-vdW-DF2. Only bare C atoms and chains become graphite, so any other fragments can jam the face, and delay that by over 100 K. Near or below the simulated amounts of O*, DFT's layers rebuild the face or react, so their saturation is unsure, and a real face may go on reacting.", "rev-vdW-DF2": 348.0, "optB88-vdW": 348.0}, {"member": "Ru(10-15)", "note": "Perhaps lower in rev-vdW-DF2, optB88-vdW and RPBE. In the model all sites are alike, and each fragment and top has the best place that was found, so on this face every site can act as the step's edge, and the terraces have no paths of their own. As the precursor lands, a ligand already lets go of much of its hold on the metal, so its binding includes that, and its first barriers aren't those of the whole molecule. Whether a search finds such a form is partly chance, and can make similar precursors' binding differ by over 2 eV. The precursor's carbon has no sink in the model's main runs, so any that stays shuts the face, and limits the growth by assumption. A lack of deposition by the precursor alone, or a window's upper end, is therefore no sign that it's stable. In the other limit, if its carbon can also become graphite with no barrier, which may be too easy, the precursor alone first goes on depositing at 50 °C in rev-vdW-DF2. Only bare C atoms and chains become graphite, so any other fragments can jam the face, and delay that by over 100 K. Near or below the simulated amounts of O*, DFT's layers rebuild the face or react, so their saturation is unsure, and a real face may go on reacting.", "r²SCAN+rVV10": 348.0}]}, {"quantity": "the lowest temperature at which one dose of the precursor by itself leaves a C atom a nm² in broken ligands, in K", "methods_and_checks": ["Our own mean-field simulations of thermal ALD on one face of the film, every 25 °C from 50 to 650 °C, with rate constants from plane-wave DFT: rev-vdW-DF2's structures and vibrations, and each functional's single points. Doses are 10 Pa of the precursor for 2 s and 100 Pa of each co-reactant for 10 s. optB88-vdW is close kin to rev-vdW-DF2, and RPBE has no dispersion, which can give a molecule a false barrier to landing. The model has only the film's own surface and buries free carbon only where a quantity says so, so it can miss the decomposition that ends a real window. It assumes that by-products never return, so that an uphill cycle can run, that a dose of Si or B limits itself, and that just one layer of a compound film can react in a cycle, and mixes freely. It also assumes that H and a co-reactant's own species don't crowd the precursor's, though in DFT's layers they do. Many windows rest on that, so a note gives rev-vdW-DF2's value with shared crowding where it differs. Each cycle has its own list of steps, whose choice can change a carbon-bearing precursor's growth hundreds of times, and decide whether there is any. A full layer can jam, since a step's products need their whole size in it, which can give a false lack of growth. Growth can be very sensitive to those sizes: making one residue 7% smaller cut one cycle's a hundredfold, and giving fragments that differ only in H their own sizes, in place of one, moved some onsets by over 200 K, in several functionals alike. Growth counts as the film's where it's near its composition, the precursor doesn't go on depositing with its residues, and no one foreign solid stays favoured, with over one atom a nm² of its foreign elements on the face, through all the doses (in unlimited growth, the precursor's) of the last cycle, or of most of the last ones where they swing. One usually is after some dose, so a real film may be impure. Growth doesn't count as self-limited where a longer dose of the precursor, or of a co-reactant with Al or Zn, was found to raise the deposit steeply, to several layers. All four functionals put every checked deposition from a halide, a carbonyl or RuO4 too far uphill, by about half of its enthalpy's mean size, so a lack of growth, or etching, may be false even where they agree. This model missed our pass mark against published processes (70% of each outcome right, and temperatures within 50 K, better than guessing their median and 75% in order). So did an earlier version, whose cases guided its changes. It ran at its own doses, on flat faces, and is fitted to no case, but wasn't built blind to any. Growth counted, self-limited or not, at any temperature that the paper tried, unless one foreign solid stayed favoured. The figures are rev-vdW-DF2's. Its new cases are too few for a pass. Of 6 processes that grew the metal, it grew it in 3, but all of those are just old cases with one more dose. In 6 that grew an oxide or a nitride, it grew no metal, but nothing else either. For 7 precursors, its temperatures of decomposition were a mean 219 K from the published ones (42% of the absolute temperature; +162 K with its sign), or 120 K (23%; +40 K) if their carbon can become graphite, against 85 K for guessing their median. Many of the published ones are only upper bounds, and one is disputed. On the old cases, which are no test of the changes, it grew the metal in 19 of the 24 that did (RPBE in 4, and rev-vdW-DF2 in 2 if every adsorbate crowds every other), and wrongly in 3 of the 11 that didn't. It was off by 78 K (16%; +58 K) in 18 lowest reported temperatures of growth, against 47 K for guessing, and by 267 K (50%; +255 K) in 8 of decomposition, or 126 K (24%; +37 K) with graphite, against 86 K. Temperatures outside 50 to 650 °C count as those ends, and without graphite 9 of the 15 precursors didn't decompose below 650 °C. Most of the processes that grew the metal burn the ligands of Ru, Rh or Ir, and none confirms the model's growth from a chloride, or of a silicide or an aluminide. The model also missed our pass mark on published processes for Co, Cu, Ni, Pt, W and four nitrides, with no silicide or aluminide among them. They were listed beforehand, but the model was then changed after runs on closely related cycles, and a few weren't calculated. In rev-vdW-DF2 it grew the metal in 13 of 15 that did (7 if every adsorbate crowds every other, and 4 in RPBE), though two of those were only a Cu precursor's own decomposition. The count stayed at 13 until more of nitrogen's steps were added, which made it 14, but that came after these results had been seen, so the gain is no test. It grew the metal in just 2 of 12 more that had been set aside as poorer tests. It grew a conducting nitride in 2 of 10 that did, and only from 450 °C. Of 28 that gave an oxide, another nitride or nothing, it wrongly grew the conductor in 11 (4 with that crowding), and nothing in 14. With O₂ or O₃ as the only co-reactant, all 12 processes of Co, Cu, Ni and W really gave oxides, but it gave the metal in 7. It was off by a mean 122 K (23% of the absolute temperature; +89 K with its sign) in 11 lowest reported temperatures of growth, most of all on the nitrides, against 79 K for guessing their median. In 11 temperatures of decomposition, many only bounds and none on Cu or Ni, it was off by 264 K (51%; +264 K), or 135 K (26%; +84 K) with graphite, against 66 K. Those figures count as 650 °C the 2 that didn't grow below that, and the 7 that didn't decompose (1 with graphite)."], "members": [{"member": "Ru(0001)", "note": "With shared crowding, 623 K. The precursor's carbon has no sink in the model's main runs, so any that stays shuts the face, and limits the growth by assumption. A lack of deposition by the precursor alone, or a window's upper end, is therefore no sign that it's stable. In the other limit, if its carbon can also become graphite with no barrier, which may be too easy, the precursor alone first goes on depositing at 100 °C in rev-vdW-DF2. Only bare C atoms and chains become graphite, so any other fragments can jam the face, and delay that by over 100 K.", "rev-vdW-DF2": 598.0, "r²SCAN+rVV10": 623.0, "optB88-vdW": 573.0}, {"member": "Ru(10-11)", "note": "As the precursor lands, a ligand already lets go of much of its hold on the metal, so its binding includes that, and its first barriers aren't those of the whole molecule. Whether a search finds such a form is partly chance, and can make similar precursors' binding differ by over 2 eV. The precursor's carbon has no sink in the model's main runs, so any that stays shuts the face, and limits the growth by assumption. A lack of deposition by the precursor alone, or a window's upper end, is therefore no sign that it's stable. In the other limit, if its carbon can also become graphite with no barrier, which may be too easy, the precursor alone first goes on depositing at 75 °C in rev-vdW-DF2. Only bare C atoms and chains become graphite, so any other fragments can jam the face, and delay that by over 100 K. Near or below the simulated amounts of O*, DFT's layers rebuild the face or react, so their saturation is unsure, and a real face may go on reacting.", "rev-vdW-DF2": 598.0, "r²SCAN+rVV10": 623.0, "optB88-vdW": 623.0, "RPBE": 548.0}, {"member": "Ru(10-15)", "note": "In the model all sites are alike, and each fragment and top has the best place that was found, so on this face every site can act as the step's edge, and the terraces have no paths of their own. As the precursor lands, a ligand already lets go of much of its hold on the metal, so its binding includes that, and its first barriers aren't those of the whole molecule. Whether a search finds such a form is partly chance, and can make similar precursors' binding differ by over 2 eV. The precursor's carbon has no sink in the model's main runs, so any that stays shuts the face, and limits the growth by assumption. A lack of deposition by the precursor alone, or a window's upper end, is therefore no sign that it's stable. In the other limit, if its carbon can also become graphite with no barrier, which may be too easy, the precursor alone first goes on depositing at 50 °C in rev-vdW-DF2. Only bare C atoms and chains become graphite, so any other fragments can jam the face, and delay that by over 100 K. Near or below the simulated amounts of O*, DFT's layers rebuild the face or react, so their saturation is unsure, and a real face may go on reacting.", "rev-vdW-DF2": 348.0}]}, {"quantity": "the lowest temperature at which the precursor by itself goes on depositing if its carbon can also become graphite with no barrier, in K", "methods_and_checks": ["Our own mean-field simulations of thermal ALD on one face of the film, every 25 °C from 50 to 650 °C, with rate constants from plane-wave DFT: rev-vdW-DF2's structures and vibrations, and each functional's single points. Doses are 10 Pa of the precursor for 2 s and 100 Pa of each co-reactant for 10 s. optB88-vdW is close kin to rev-vdW-DF2, and RPBE has no dispersion, which can give a molecule a false barrier to landing. The model has only the film's own surface and buries free carbon only where a quantity says so, so it can miss the decomposition that ends a real window. It assumes that by-products never return, so that an uphill cycle can run, that a dose of Si or B limits itself, and that just one layer of a compound film can react in a cycle, and mixes freely. It also assumes that H and a co-reactant's own species don't crowd the precursor's, though in DFT's layers they do. Many windows rest on that, so a note gives rev-vdW-DF2's value with shared crowding where it differs. Each cycle has its own list of steps, whose choice can change a carbon-bearing precursor's growth hundreds of times, and decide whether there is any. A full layer can jam, since a step's products need their whole size in it, which can give a false lack of growth. Growth can be very sensitive to those sizes: making one residue 7% smaller cut one cycle's a hundredfold, and giving fragments that differ only in H their own sizes, in place of one, moved some onsets by over 200 K, in several functionals alike. Growth counts as the film's where it's near its composition, the precursor doesn't go on depositing with its residues, and no one foreign solid stays favoured, with over one atom a nm² of its foreign elements on the face, through all the doses (in unlimited growth, the precursor's) of the last cycle, or of most of the last ones where they swing. One usually is after some dose, so a real film may be impure. Growth doesn't count as self-limited where a longer dose of the precursor, or of a co-reactant with Al or Zn, was found to raise the deposit steeply, to several layers. All four functionals put every checked deposition from a halide, a carbonyl or RuO4 too far uphill, by about half of its enthalpy's mean size, so a lack of growth, or etching, may be false even where they agree. This model missed our pass mark against published processes (70% of each outcome right, and temperatures within 50 K, better than guessing their median and 75% in order). So did an earlier version, whose cases guided its changes. It ran at its own doses, on flat faces, and is fitted to no case, but wasn't built blind to any. Growth counted, self-limited or not, at any temperature that the paper tried, unless one foreign solid stayed favoured. The figures are rev-vdW-DF2's. Its new cases are too few for a pass. Of 6 processes that grew the metal, it grew it in 3, but all of those are just old cases with one more dose. In 6 that grew an oxide or a nitride, it grew no metal, but nothing else either. For 7 precursors, its temperatures of decomposition were a mean 219 K from the published ones (42% of the absolute temperature; +162 K with its sign), or 120 K (23%; +40 K) if their carbon can become graphite, against 85 K for guessing their median. Many of the published ones are only upper bounds, and one is disputed. On the old cases, which are no test of the changes, it grew the metal in 19 of the 24 that did (RPBE in 4, and rev-vdW-DF2 in 2 if every adsorbate crowds every other), and wrongly in 3 of the 11 that didn't. It was off by 78 K (16%; +58 K) in 18 lowest reported temperatures of growth, against 47 K for guessing, and by 267 K (50%; +255 K) in 8 of decomposition, or 126 K (24%; +37 K) with graphite, against 86 K. Temperatures outside 50 to 650 °C count as those ends, and without graphite 9 of the 15 precursors didn't decompose below 650 °C. Most of the processes that grew the metal burn the ligands of Ru, Rh or Ir, and none confirms the model's growth from a chloride, or of a silicide or an aluminide. The model also missed our pass mark on published processes for Co, Cu, Ni, Pt, W and four nitrides, with no silicide or aluminide among them. They were listed beforehand, but the model was then changed after runs on closely related cycles, and a few weren't calculated. In rev-vdW-DF2 it grew the metal in 13 of 15 that did (7 if every adsorbate crowds every other, and 4 in RPBE), though two of those were only a Cu precursor's own decomposition. The count stayed at 13 until more of nitrogen's steps were added, which made it 14, but that came after these results had been seen, so the gain is no test. It grew the metal in just 2 of 12 more that had been set aside as poorer tests. It grew a conducting nitride in 2 of 10 that did, and only from 450 °C. Of 28 that gave an oxide, another nitride or nothing, it wrongly grew the conductor in 11 (4 with that crowding), and nothing in 14. With O₂ or O₃ as the only co-reactant, all 12 processes of Co, Cu, Ni and W really gave oxides, but it gave the metal in 7. It was off by a mean 122 K (23% of the absolute temperature; +89 K with its sign) in 11 lowest reported temperatures of growth, most of all on the nitrides, against 79 K for guessing their median. In 11 temperatures of decomposition, many only bounds and none on Cu or Ni, it was off by 264 K (51%; +264 K), or 135 K (26%; +84 K) with graphite, against 66 K. Those figures count as 650 °C the 2 that didn't grow below that, and the 7 that didn't decompose (1 with graphite)."], "members": [{"member": "Ru(0001)", "note": "The precursor's carbon has no sink in the model's main runs, so any that stays shuts the face, and limits the growth by assumption. A lack of deposition by the precursor alone, or a window's upper end, is therefore no sign that it's stable. In the other limit, if its carbon can also become graphite with no barrier, which may be too easy, the precursor alone first goes on depositing at 100 °C in rev-vdW-DF2. Only bare C atoms and chains become graphite, so any other fragments can jam the face, and delay that by over 100 K.", "optB88-vdW": 348.0}, {"member": "Ru(10-11)", "note": "Perhaps lower in RPBE. As the precursor lands, a ligand already lets go of much of its hold on the metal, so its binding includes that, and its first barriers aren't those of the whole molecule. Whether a search finds such a form is partly chance, and can make similar precursors' binding differ by over 2 eV. The precursor's carbon has no sink in the model's main runs, so any that stays shuts the face, and limits the growth by assumption. A lack of deposition by the precursor alone, or a window's upper end, is therefore no sign that it's stable. In the other limit, if its carbon can also become graphite with no barrier, which may be too easy, the precursor alone first goes on depositing at 75 °C in rev-vdW-DF2. Only bare C atoms and chains become graphite, so any other fragments can jam the face, and delay that by over 100 K. Near or below the simulated amounts of O*, DFT's layers rebuild the face or react, so their saturation is unsure, and a real face may go on reacting.", "rev-vdW-DF2": 348.0, "optB88-vdW": 348.0}, {"member": "Ru(10-15)", "note": "Perhaps lower in rev-vdW-DF2, optB88-vdW and RPBE. In the model all sites are alike, and each fragment and top has the best place that was found, so on this face every site can act as the step's edge, and the terraces have no paths of their own. As the precursor lands, a ligand already lets go of much of its hold on the metal, so its binding includes that, and its first barriers aren't those of the whole molecule. Whether a search finds such a form is partly chance, and can make similar precursors' binding differ by over 2 eV. The precursor's carbon has no sink in the model's main runs, so any that stays shuts the face, and limits the growth by assumption. A lack of deposition by the precursor alone, or a window's upper end, is therefore no sign that it's stable. In the other limit, if its carbon can also become graphite with no barrier, which may be too easy, the precursor alone first goes on depositing at 50 °C in rev-vdW-DF2. Only bare C atoms and chains become graphite, so any other fragments can jam the face, and delay that by over 100 K. Near or below the simulated amounts of O*, DFT's layers rebuild the face or react, so their saturation is unsure, and a real face may go on reacting.", "r²SCAN+rVV10": 348.0}]}, {"quantity": "the width of the film's window of self-limited growth up to 400 °C, in K (25 for each temperature in it)", "methods_and_checks": ["Our own mean-field simulations of thermal ALD on one face of the film, every 25 °C from 50 to 650 °C, with rate constants from plane-wave DFT: rev-vdW-DF2's structures and vibrations, and each functional's single points. Doses are 10 Pa of the precursor for 2 s and 100 Pa of each co-reactant for 10 s. optB88-vdW is close kin to rev-vdW-DF2, and RPBE has no dispersion, which can give a molecule a false barrier to landing. The model has only the film's own surface and buries free carbon only where a quantity says so, so it can miss the decomposition that ends a real window. It assumes that by-products never return, so that an uphill cycle can run, that a dose of Si or B limits itself, and that just one layer of a compound film can react in a cycle, and mixes freely. It also assumes that H and a co-reactant's own species don't crowd the precursor's, though in DFT's layers they do. Many windows rest on that, so a note gives rev-vdW-DF2's value with shared crowding where it differs. Each cycle has its own list of steps, whose choice can change a carbon-bearing precursor's growth hundreds of times, and decide whether there is any. A full layer can jam, since a step's products need their whole size in it, which can give a false lack of growth. Growth can be very sensitive to those sizes: making one residue 7% smaller cut one cycle's a hundredfold, and giving fragments that differ only in H their own sizes, in place of one, moved some onsets by over 200 K, in several functionals alike. Growth counts as the film's where it's near its composition, the precursor doesn't go on depositing with its residues, and no one foreign solid stays favoured, with over one atom a nm² of its foreign elements on the face, through all the doses (in unlimited growth, the precursor's) of the last cycle, or of most of the last ones where they swing. One usually is after some dose, so a real film may be impure. Growth doesn't count as self-limited where a longer dose of the precursor, or of a co-reactant with Al or Zn, was found to raise the deposit steeply, to several layers. All four functionals put every checked deposition from a halide, a carbonyl or RuO4 too far uphill, by about half of its enthalpy's mean size, so a lack of growth, or etching, may be false even where they agree. This model missed our pass mark against published processes (70% of each outcome right, and temperatures within 50 K, better than guessing their median and 75% in order). So did an earlier version, whose cases guided its changes. It ran at its own doses, on flat faces, and is fitted to no case, but wasn't built blind to any. Growth counted, self-limited or not, at any temperature that the paper tried, unless one foreign solid stayed favoured. The figures are rev-vdW-DF2's. Its new cases are too few for a pass. Of 6 processes that grew the metal, it grew it in 3, but all of those are just old cases with one more dose. In 6 that grew an oxide or a nitride, it grew no metal, but nothing else either. For 7 precursors, its temperatures of decomposition were a mean 219 K from the published ones (42% of the absolute temperature; +162 K with its sign), or 120 K (23%; +40 K) if their carbon can become graphite, against 85 K for guessing their median. Many of the published ones are only upper bounds, and one is disputed. On the old cases, which are no test of the changes, it grew the metal in 19 of the 24 that did (RPBE in 4, and rev-vdW-DF2 in 2 if every adsorbate crowds every other), and wrongly in 3 of the 11 that didn't. It was off by 78 K (16%; +58 K) in 18 lowest reported temperatures of growth, against 47 K for guessing, and by 267 K (50%; +255 K) in 8 of decomposition, or 126 K (24%; +37 K) with graphite, against 86 K. Temperatures outside 50 to 650 °C count as those ends, and without graphite 9 of the 15 precursors didn't decompose below 650 °C. Most of the processes that grew the metal burn the ligands of Ru, Rh or Ir, and none confirms the model's growth from a chloride, or of a silicide or an aluminide. The model also missed our pass mark on published processes for Co, Cu, Ni, Pt, W and four nitrides, with no silicide or aluminide among them. They were listed beforehand, but the model was then changed after runs on closely related cycles, and a few weren't calculated. In rev-vdW-DF2 it grew the metal in 13 of 15 that did (7 if every adsorbate crowds every other, and 4 in RPBE), though two of those were only a Cu precursor's own decomposition. The count stayed at 13 until more of nitrogen's steps were added, which made it 14, but that came after these results had been seen, so the gain is no test. It grew the metal in just 2 of 12 more that had been set aside as poorer tests. It grew a conducting nitride in 2 of 10 that did, and only from 450 °C. Of 28 that gave an oxide, another nitride or nothing, it wrongly grew the conductor in 11 (4 with that crowding), and nothing in 14. With O₂ or O₃ as the only co-reactant, all 12 processes of Co, Cu, Ni and W really gave oxides, but it gave the metal in 7. It was off by a mean 122 K (23% of the absolute temperature; +89 K with its sign) in 11 lowest reported temperatures of growth, most of all on the nitrides, against 79 K for guessing their median. In 11 temperatures of decomposition, many only bounds and none on Cu or Ni, it was off by 264 K (51%; +264 K), or 135 K (26%; +84 K) with graphite, against 66 K. Those figures count as 650 °C the 2 that didn't grow below that, and the 7 that didn't decompose (1 with graphite)."], "members": [{"member": "Ru(0001)", "note": "With shared crowding, 0 K. At 100 °C rev-vdW-DF2 favours solid C after Ru(chd)(CO)3, by 0.05 eV an atom; and RuO2 after O3, by 0.94 eV an atom; and RuO2 after H2, by 0.41 eV an atom. The model keeps such atoms on top, for another dose to remove, so a real film may be less pure, or that solid. The precursor's carbon has no sink in the model's main runs, so any that stays shuts the face, and limits the growth by assumption. A lack of deposition by the precursor alone, or a window's upper end, is therefore no sign that it's stable. In the other limit, if its carbon can also become graphite with no barrier, which may be too easy, the precursor alone first goes on depositing at 100 °C in rev-vdW-DF2. Only bare C atoms and chains become graphite, so any other fragments can jam the face, and delay that by over 100 K."}, {"member": "Ru(10-11)", "note": "With shared crowding, 0 K. At 75 °C rev-vdW-DF2 favours solid RuO2 after O3, by 0.89 eV an atom. The model keeps such atoms on top, for another dose to remove, so a real film may be less pure, or that solid. As the precursor lands, a ligand already lets go of much of its hold on the metal, so its binding includes that, and its first barriers aren't those of the whole molecule. Whether a search finds such a form is partly chance, and can make similar precursors' binding differ by over 2 eV. The precursor's carbon has no sink in the model's main runs, so any that stays shuts the face, and limits the growth by assumption. A lack of deposition by the precursor alone, or a window's upper end, is therefore no sign that it's stable. In the other limit, if its carbon can also become graphite with no barrier, which may be too easy, the precursor alone first goes on depositing at 75 °C in rev-vdW-DF2. Only bare C atoms and chains become graphite, so any other fragments can jam the face, and delay that by over 100 K. RuO3 leaves as fast as its vapour pressure in the model allows at 650 °C in r²SCAN+rVV10. That rate is an upper bound, and the pressure can be several powers of ten off, so any etching, onset or end of growth there is unsure. Near or below the simulated amounts of O*, DFT's layers rebuild the face or react, so their saturation is unsure, and a real face may go on reacting."}, {"member": "Ru(10-15)", "note": "With shared crowding, 0 K. At 50 °C rev-vdW-DF2 favours solid C after Ru(chd)(CO)3, by 0.33 eV an atom; and RuO2 after O3, by 0.89 eV an atom. The model keeps such atoms on top, for another dose to remove, so a real film may be less pure, or that solid. In the model all sites are alike, and each fragment and top has the best place that was found, so on this face every site can act as the step's edge, and the terraces have no paths of their own. As the precursor lands, a ligand already lets go of much of its hold on the metal, so its binding includes that, and its first barriers aren't those of the whole molecule. Whether a search finds such a form is partly chance, and can make similar precursors' binding differ by over 2 eV. The precursor's carbon has no sink in the model's main runs, so any that stays shuts the face, and limits the growth by assumption. A lack of deposition by the precursor alone, or a window's upper end, is therefore no sign that it's stable. In the other limit, if its carbon can also become graphite with no barrier, which may be too easy, the precursor alone first goes on depositing at 50 °C in rev-vdW-DF2. Only bare C atoms and chains become graphite, so any other fragments can jam the face, and delay that by over 100 K. RuO2 or RuO3 leaves as fast as its vapour pressure in the model allows at 550 to 650 °C in rev-vdW-DF2; 600 to 650 °C in r²SCAN+rVV10; 525 to 650 °C in optB88-vdW; 400 to 600 °C in RPBE. That rate is an upper bound, and the pressure can be several powers of ten off, so any etching, onset or end of growth there is unsure. Near or below the simulated amounts of O*, DFT's layers rebuild the face or react, so their saturation is unsure, and a real face may go on reacting.", "optB88-vdW": 0.0}]}]}